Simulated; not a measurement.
{"material": "Pnma Ca₂GeO₄(010) on I-42d CuAlS₂(101)", "family": "junctions of semiconductors and insulators", "design": {"substrate": "CuAlS2", "film": "Ca2GeO4", "fit": 1}, "method": "One abrupt interface between two stoichiometric slabs in vacuum, at 0 K, with the film strained to the substrate. Indices are on the axes of each space group's standard setting. Each crystal was relaxed beforehand in r²SCAN+rVV10 in VASP. The learned potential PET-MAD ranked its faces and endings, and with D3 chose the arrangement, and but for magnetic metals and some other magnets set the film's thinning and inner displacements and each slab's far face, which DFT holds as they are. r²SCAN+rVV10 in our DFT code (PAW, 480 eV, dipole correction) relaxed up to 6 Å on each side of the interface, and the same atoms of each slab alone, for up to three pairs of endings. The values are those of the pair with the highest work of separation less the cost of its two cuts, which is the potential's less what the bare slabs gain in DFT. Band edges are those of the unstrained bulk crystals in HSE06, plus any spin–orbit shift from r²SCAN in VASP, lined up by the atoms' potentials in each slab's middle, and followed to the interface along any field there.", "check_against_measurements": {"summary": "The valence offsets were compared with published measurements on 103 pairs, whatever face was measured, and the conduction offsets on 40, many of them derived from measured gaps. They were 0.91 and 0.93 eV off (root mean square). Half of the valence offsets were within 0.38 eV, but 19 missed by over 1 eV, and the worst by 3.9 eV. Sorted afterwards, those with a face that is said to be made neutral by a partly filled plane, or with a warning of a field, did no better than predicting no change, and those with a gap of over 6 eV were about 1.2 eV off. The work and the dipole are unchecked. About a fifth of the library was added after this comparison: most of its magnets, ordered alloys and semimetals, every crystal of over 24 atoms, and those with Pr, Nd or a noble gas.", "properties": {"valence offset": {"bar": "missed, with a mean error in a change of 0.92 eV, against a bar of 0.35 and 1.76 for predicting no change", "least_change_taken_as_resolved": "0.95 eV"}, "conduction offset": {"bar": "missed, with a mean error in a change of 0.70 eV, against a bar of 0.35 and 1.42 for predicting no change", "least_change_taken_as_resolved": "0.95 eV"}}}, "known_limit": "Our DFT code often warns that a k-mesh, which is shifted off Γ, lacks the crystal's symmetry. For 107 bulk crystals with that warning, the HSE06 gaps were within 0.1 eV of VASP's. Its effect on the slabs is untested.", "warnings": ["Only those faces of Ca₂GeO₄ that have small cells were tried, so it may have one of lower energy.", "Nothing tests how far the two crystals would react in time, or whether this interface could be grown. Other faces, endings or oxygen contents can give very different values."], "caution": "Some of these results are doubtful; see the notes after them.", "substrate": {"formula": "CuAlS2", "space_group": "I-42d", "lattice_lengths_A": [5.277, 5.277, 10.446], "face": "(101)", "cells_in_the_ending": 1, "outer_planes_before_relaxing": "S, Al at 0.6 Å, S at 1.1 Å, Al at 1.7 Å", "on_the_relaxed_bare_face": "each element's outermost atom lies at a depth of 0.0 Å for S, 1.2 Å for Al and 2.8 Å for Cu", "hse06_gap_eV": 3.14, "r2scan_rvv10_gap_without_spin_orbit_coupling_eV": 2.24, "spin_orbit_coupling_included": true, "bare_ionisation_energy_eV": 6.51, "bare_electron_affinity_eV": 3.37}, "film": {"formula": "Ca2GeO4", "space_group": "Pnma", "lattice_lengths_A": [11.354, 6.769, 5.237], "face": "(010)", "cells_in_the_ending": 1, "outer_planes_before_relaxing": "CaO₂, Ca₂Ge₂O₄ at 1.7 Å (the cut goes through a plane of Ca₂O₄, and leaves it partly filled, with CaO₂)", "on_the_relaxed_bare_face": "each element's outermost atom lies at a depth of 0.0 Å for O, 0.1 Å for Ca and 1.4 Å for Ge", "note": "The lattice lengths are the unstrained crystal's, and the bare levels the strained film's.", "hse06_gap_eV": 5.45, "r2scan_rvv10_gap_without_spin_orbit_coupling_eV": 4.23, "spin_orbit_coupling_included": true, "bare_ionisation_energy_eV": 6.73, "bare_electron_affinity_eV": 1.28}, "fit": "1 cell of Ca₂GeO₄(010) on 2 of CuAlS₂(101), with [001] along [010], in 61.8 Å² and 148 atoms; the film is strained by +3.1% and +0.8% in the plane and −1.4% along its normal", "values": {"valence_offset_eV": -2.98, "conduction_offset_eV": -0.66, "work_of_separation_J_per_m2": 1.73, "shortest_distance_across_A": 1.75, "interface_dipole_eV": -2.75, "alignment": "staggered (type II), with the lower conduction edge in Ca₂GeO₄ and the higher valence edge in CuAlS₂"}, "standard_errors": {}, "definitions": {"valence_offset_eV": "The film's valence edge less the substrate's.", "conduction_offset_eV": "The film's conduction edge less the substrate's.", "work_of_separation_J_per_m2": "The energy to part the interface into two relaxed slabs, with the film still strained.", "shortest_distance_across_A": "The shortest distance between an atom of the substrate and one of the film.", "interface_dipole_eV": "How far joining raises the film's levels against the substrate's, from where a common vacuum level puts them."}, "search": ["the learned potential PET-MAD, with D3's dispersion, relaxed 64 placings of 2 pairs of endings, and has a work of separation of 1.78 J/m² for this one", "CuAlS₂ ends, before relaxing and in one cell of its face, in S, Al at 0.6 Å, S at 1.1 Å, Al at 1.7 Å", "Ca₂GeO₄ ends, before relaxing and in one cell of its face, in CaO₂, Ca₂Ge₂O₄ at 1.7 Å (the cut goes through a plane of Ca₂O₄, and leaves it partly filled, with CaO₂)"], "other_endings": ["in the same DFT with CuAlS₂ ending in Cu, S at 0.6 Å, Cu at 1.2 Å, S at 1.8 Å, which ranks 0.84 J/m² behind: valence offset −1.60 eV, conduction offset +0.72 eV, dipole −1.11 eV and work of separation 0.90 J/m², with a bare ionisation energy of 6.24 eV for CuAlS₂ and O–Cu nearest across (its joined cell's furthest atom, of Cu, moved 0.88 Å; less sure, for a rearranged bare slab)"], "bonding": "shortest distance across 1.75 Å (O–Al, the film's atom first); contacts within 1.17 times their covalent radii and 0.7 Å of both atoms' shortest: O–Al 3.2 per nm² at 1.75–1.80 Å, Ca–S 6.5 per nm² at 2.64–2.95 Å", "structure": {"cell_A": [[5.277, 0.0, 0.0], [0.0, 11.704, 0.0], [0.0, 0.0, 51.84]], "symbols": "Cu S Cu S Al S Al S Cu S Cu S Al S Al S Cu S Cu S Al S Al S Cu S Cu S Al S Al S Cu S Cu S Al S Al S Cu S Cu S Al S Al S Cu S Cu S Al S Al S Cu S Cu S Al S Al S Ca O O Ca Ca Ge Ge O O O O O O Ca Ca O O Ca Ca Ge Ge O O O O O O Ca Ca O O Ca Ca Ge Ge O O O O O O Ca Ca O O Ca Ca Ge Ge O O O O O O Ca Ca O O Ca Ca Ge Ge O O O O O O Ca Ca O O Ca Ca Ge Ge O O O O O O Ca", "substrate_atoms": 64, "positions_from_the_learned_potential_A": [[5.18, 2.68, 7.27], [3.62, 3.98, 6.66], [4.95, 5.25, 7.89], [1.43, 1.53, 8.2], [2.72, 3.39, 8.6], [1.39, 5.11, 9.31], [5.27, 1.06, 9.89], [3.95, 2.8, 10.45], [5.28, 4.57, 11.06], [1.28, 0.47, 11.65], [2.64, 2.23, 12.24], [1.32, 4.01, 12.86], [2.64, 5.75, 13.42], [3.99, 1.66, 14.01], [5.28, 3.42, 14.59], [3.96, 5.17, 15.15], [2.64, 1.09, 15.77], [1.28, 2.85, 16.36], [2.64, 4.61, 16.95], [3.96, 0.54, 17.57], [5.28, 2.28, 18.13], [3.99, 4.04, 18.72], [0.01, 5.8, 19.34], [1.35, 1.73, 19.84], [2.67, 3.49, 20.52], [1.33, 5.26, 21.09], [5.2, 1.17, 21.57], [4.06, 2.99, 22.27], [0.11, 4.71, 22.93], [1.53, 0.74, 23.16], [2.84, 2.41, 24.05], [1.44, 4.03, 24.64], [2.54, 8.54, 7.27], [0.99, 9.83, 6.66], [2.31, 11.11, 7.89], [4.07, 7.38, 8.2], [0.09, 9.24, 8.6], [4.03, 10.96, 9.31], [2.63, 6.91, 9.89], [1.31, 8.65, 10.45], [2.64, 10.42, 11.06], [3.92, 6.33, 11.65], [5.28, 8.09, 12.24], [3.96, 9.86, 12.86], [5.28, 11.61, 13.42], [1.35, 7.52, 14.01], [2.64, 9.28, 14.59], [1.32, 11.02, 15.15], [5.28, 6.94, 15.77], [3.92, 8.71, 16.36], [5.28, 10.47, 16.95], [1.32, 6.39, 17.57], [2.64, 8.13, 18.13], [1.35, 9.89, 18.72], [2.63, 11.67, 19.28], [3.92, 7.53, 19.89], [0.03, 9.24, 20.48], [3.96, 11.05, 20.98], [2.68, 7.0, 21.79], [1.19, 8.71, 22.37], [2.54, 10.5, 22.63], [3.98, 6.34, 23.54], [5.03, 8.2, 24.14], [3.66, 9.99, 24.43], [2.98, 6.63, 45.12], [2.67, 9.06, 44.69], [1.81, 4.56, 45.18], [0.7, 8.76, 43.35], [3.05, 2.75, 43.7], [3.03, 10.56, 43.74], [0.87, 5.01, 43.78], [1.54, 6.65, 43.51], [2.43, 0.53, 43.93], [4.75, 10.61, 43.55], [4.39, 5.13, 43.87], [1.6, 4.08, 42.45], [2.1, 10.13, 42.23], [0.67, 0.29, 42.29], [3.19, 5.96, 42.0], [4.64, 7.87, 41.75], [4.33, 2.2, 41.84], [0.59, 3.44, 40.39], [3.27, 9.39, 40.41], [3.61, 1.33, 40.45], [0.22, 7.13, 40.39], [4.77, 5.49, 40.39], [4.39, 11.44, 40.47], [1.86, 1.36, 40.46], [1.96, 7.14, 40.41], [4.38, 2.09, 39.02], [4.73, 7.94, 39.02], [3.23, 6.06, 38.76], [0.59, 0.21, 38.76], [2.09, 10.03, 38.49], [1.74, 4.18, 38.49], [0.58, 8.64, 37.09], [3.24, 2.79, 37.09], [2.88, 10.78, 37.09], [0.95, 4.93, 37.09], [1.69, 6.56, 37.09], [2.14, 0.71, 37.09], [4.63, 10.79, 37.09], [4.47, 4.93, 37.09], [1.74, 4.17, 35.69], [2.09, 10.03, 35.69], [0.59, 0.21, 35.42], [3.23, 6.06, 35.42], [4.73, 7.94, 35.15], [4.38, 2.09, 35.15], [0.61, 3.48, 33.75], [3.22, 9.33, 33.75], [3.59, 1.33, 33.75], [0.24, 7.18, 33.75], [4.78, 5.55, 33.75], [4.33, 11.41, 33.75], [1.84, 1.33, 33.75], [1.99, 7.18, 33.75], [4.38, 2.09, 32.35], [4.73, 7.94, 32.35], [3.23, 6.06, 32.09], [0.59, 0.21, 32.09], [2.09, 10.03, 31.82], [1.74, 4.18, 31.82], [0.62, 8.6, 30.44], [3.21, 2.81, 30.47], [2.84, 10.82, 30.43], [0.96, 4.94, 30.42], [1.71, 6.55, 30.39], [2.1, 0.75, 30.38], [4.59, 10.83, 30.41], [4.49, 4.9, 30.42], [1.72, 4.09, 29.06], [2.04, 10.06, 29.04], [0.49, 0.19, 28.77], [3.32, 5.96, 28.64], [4.79, 7.97, 28.51], [4.14, 2.23, 28.29], [0.49, 3.55, 27.24], [3.32, 9.22, 27.3], [3.29, 1.3, 27.09], [0.46, 7.2, 27.21], [5.04, 5.6, 27.17], [4.13, 11.45, 27.18], [1.55, 1.25, 27.0], [2.16, 7.32, 27.36], [3.81, 1.87, 25.44], [0.12, 8.27, 25.83], [0.17, 0.18, 25.36]], "relaxed_positions_A": [[5.18, 2.68, 7.27], [3.62, 3.98, 6.66], [4.95, 5.25, 7.89], [1.43, 1.53, 8.2], [2.72, 3.39, 8.6], [1.39, 5.11, 9.31], [5.27, 1.06, 9.89], [3.95, 2.8, 10.45], [5.28, 4.57, 11.06], [1.28, 0.47, 11.65], [2.64, 2.23, 12.24], [1.32, 4.01, 12.86], [2.64, 5.75, 13.42], [3.99, 1.66, 14.01], [5.28, 3.42, 14.59], [3.96, 5.17, 15.15], [2.64, 1.09, 15.77], [1.28, 2.85, 16.36], [2.64, 4.61, 16.95], [3.96, 0.54, 17.57], [5.28, 2.28, 18.13], [3.99, 4.04, 18.72], [0.01, 5.8, 19.34], [1.35, 1.73, 19.84], [2.67, 3.5, 20.51], [1.32, 5.26, 21.1], [5.22, 1.17, 21.57], [4.06, 2.99, 22.28], [0.1, 4.72, 22.94], [1.53, 0.74, 23.19], [2.84, 2.42, 24.06], [1.44, 4.04, 24.65], [2.54, 8.54, 7.27], [0.99, 9.83, 6.66], [2.31, 11.11, 7.89], [4.07, 7.38, 8.2], [0.09, 9.24, 8.6], [4.03, 10.96, 9.31], [2.63, 6.91, 9.89], [1.31, 8.65, 10.45], [2.64, 10.42, 11.06], [3.92, 6.33, 11.65], [5.28, 8.09, 12.24], [3.96, 9.86, 12.86], [5.28, 11.61, 13.42], [1.35, 7.52, 14.01], [2.64, 9.28, 14.59], [1.32, 11.02, 15.15], [5.28, 6.94, 15.77], [3.92, 8.71, 16.36], [5.28, 10.47, 16.95], [1.32, 6.39, 17.57], [2.64, 8.13, 18.13], [1.35, 9.89, 18.72], [2.63, 11.67, 19.27], [3.92, 7.52, 19.89], [0.02, 9.26, 20.48], [3.95, 11.06, 20.99], [2.66, 7.01, 21.78], [1.18, 8.72, 22.38], [2.52, 10.51, 22.63], [3.97, 6.35, 23.57], [5.02, 8.21, 24.15], [3.64, 9.99, 24.45], [2.96, 6.61, 45.12], [2.65, 9.04, 44.69], [1.79, 4.54, 45.18], [0.68, 8.74, 43.35], [3.03, 2.73, 43.7], [3.01, 10.54, 43.73], [0.85, 4.99, 43.77], [1.52, 6.63, 43.5], [2.41, 0.51, 43.92], [4.73, 10.59, 43.54], [4.37, 5.11, 43.87], [1.58, 4.06, 42.44], [2.08, 10.11, 42.23], [0.65, 0.27, 42.29], [3.17, 5.94, 41.99], [4.61, 7.85, 41.74], [4.3, 2.18, 41.83], [0.57, 3.42, 40.39], [3.25, 9.37, 40.41], [3.59, 1.31, 40.45], [0.2, 7.11, 40.38], [4.75, 5.47, 40.38], [4.37, 11.42, 40.47], [1.84, 1.34, 40.45], [1.94, 7.12, 40.41], [4.36, 2.07, 39.02], [4.71, 7.92, 39.02], [3.21, 6.04, 38.75], [0.57, 0.19, 38.75], [2.07, 10.01, 38.48], [1.72, 4.16, 38.49], [0.56, 8.62, 37.08], [3.22, 2.77, 37.08], [2.86, 10.76, 37.08], [0.93, 4.91, 37.09], [1.67, 6.54, 37.08], [2.12, 0.69, 37.08], [4.61, 10.77, 37.08], [4.45, 4.91, 37.08], [1.72, 4.15, 35.69], [2.07, 10.01, 35.69], [0.57, 0.19, 35.42], [3.21, 6.04, 35.42], [4.71, 7.92, 35.15], [4.36, 2.07, 35.15], [0.59, 3.46, 33.75], [3.2, 9.31, 33.75], [3.57, 1.31, 33.75], [0.22, 7.16, 33.75], [4.76, 5.53, 33.75], [4.3, 11.39, 33.75], [1.82, 1.31, 33.75], [1.97, 7.16, 33.75], [4.36, 2.07, 32.35], [4.71, 7.92, 32.35], [3.21, 6.04, 32.08], [0.57, 0.19, 32.08], [2.07, 10.01, 31.81], [1.72, 4.16, 31.81], [0.6, 8.58, 30.42], [3.19, 2.8, 30.45], [2.82, 10.81, 30.42], [0.94, 4.93, 30.42], [1.69, 6.53, 30.4], [2.08, 0.74, 30.4], [4.57, 10.81, 30.43], [4.47, 4.89, 30.43], [1.7, 4.07, 29.06], [2.02, 10.06, 29.03], [0.47, 0.17, 28.77], [3.29, 5.93, 28.63], [4.76, 7.95, 28.53], [4.12, 2.22, 28.31], [0.46, 3.52, 27.22], [3.31, 9.2, 27.27], [3.27, 1.28, 27.09], [0.43, 7.18, 27.22], [5.03, 5.59, 27.2], [4.12, 11.44, 27.21], [1.53, 1.23, 27.02], [2.14, 7.32, 27.4], [3.81, 1.88, 25.47], [0.09, 8.27, 25.86], [0.15, 0.18, 25.36]], "largest_force_eV_per_A": 0.035}, "notes_on_the_results": {"warnings": ["Ca₂GeO₄'s bare levels, and so the dipole, are those of its partly filled plane, and may be far from a real surface's. So may the line-up, where the crystals hardly bond.", "Alone, the slab of Ca₂GeO₄ has rearranged, moving an atom of O by 1.2 Å. Its bare levels are that slab's, and the work is measured against it."]}, "run_times": ["structure search with the learned potential PET-MAD and D3 (148 atoms): 483 s on 16 vCPUs (AMD EPYC).", "r²SCAN+rVV10 potentials and edges of a bulk crystal in our DFT code, 2 runs (8 to 28 atoms): 6 to 8 s each on 16 vCPUs (AMD EPYC).", "HSE06 band edges of a bulk crystal in our DFT code (8 atoms): 15 s on 16 vCPUs (AMD EPYC).", "HSE06 band edges of a bulk crystal in our DFT code (28 atoms): 22 s on 60 vCPUs (AMD EPYC).", "r²SCAN+rVV10 relaxation of a slab in our DFT code, 5 runs (64 to 148 atoms): 53 to 837 s each on 16 vCPUs (Intel Xeon).", "r²SCAN+rVV10 single point of a slab in our DFT code, 5 runs (64 to 148 atoms): 40 to 284 s each on 16 vCPUs (Intel Xeon)."]}